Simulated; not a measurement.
{"series": "Adsorption of ethyl compounds, EtX, on bare monoclinic HfO₂(-111), beyond DFT", "what_changes": "the head group X", "about": "These values are gathered from the members' own records, and the series may have further members that aren't given here. A pair of members is compared in the methods that have both. The methods disagree on it if two put it in opposite orders, each by more than any stated margin, and it's otherwise too close to tell if one is within that margin. Signs are counted likewise. A percentage is null where the mean size is within the margin. Agreement between methods doesn't show that they're right.", "quantities": [{"quantity": "adsorption energy, in eV", "methods_and_checks": ["Plane-wave PAW DFT, with one adsorbate in a periodic slab's cell. A learned potential proposed the poses, r²SCAN+rVV10 relaxed the best, and the other functionals took its lowest structure, which they relaxed again on metals and left as it was elsewhere, so another form may be lower in them. Each value is for the lowest structure found in which the adsorbate stays whole, counted from the clean slab and the free adsorbate, and is negative for binding. A member that reacted in every start, or in effect in its lowest structure, is missing. Reactions weren't searched for and no barrier was calculated, so a member with no remark on a lower product may be only metastable too. Members can also differ in their cell, as each one's coverage shows, and unlike surfaces in their slab's thickness and in how fully they're ended. The methods beyond DFT are single points on r²SCAN+rVV10's structures. The RPA takes the whole slab and PBEsol's orbitals, and rSE adds renormalised single excitations. A CCSD(T)-corrected value is RPA+rSE's on the slab, or failing that r²SCAN+rVV10's, plus CCSD(T)'s difference from it on a capped cluster."], "members": [{"member": "EtOH", "note": "0.8 per nm²; O bonded to the surface's Hf at 2.21 Å, hydrogen-bonded; in RPA+rSE its class is unchecked against measurements", "RPA+rSE": -1.58, "RPA": -1.39, "r²SCAN+rVV10": -1.62, "rev-vdW-DF2": -1.42, "RPBE-D3": -1.26, "HSE06-D3": -1.58, "ωB97M-V": -1.61}, {"member": "EtSH", "note": "0.8 per nm²; S bonded to the surface's Hf at 2.78 Å, hydrogen-bonded; the search also met a lower product of a reaction, at -1.69 eV in r²SCAN+rVV10; in r²SCAN+rVV10 its class is unchecked against measurements; in RPA+rSE its class is unchecked against measurements", "RPA+rSE": -1.19, "RPA": -0.96, "r²SCAN+rVV10": -1.18, "rev-vdW-DF2": -1.03, "RPBE-D3": -1.0, "HSE06-D3": -1.25, "ωB97M-V": -1.15}], "agreement": {"margin": 0.05, "all methods": {"on_each_member's_sign": {"agree": 2, "disagree": 0}, "on_each_pair's_order": {"agree": 1, "disagree": 0}}, "RPA against RPA+rSE": {"on_each_member's_sign": {"agree": 2, "disagree": 0}, "on_each_pair's_order": {"agree": 1, "disagree": 0}, "mean_difference": 0.21, "mean_absolute_difference_as_percent_of_the_mean_size": 15.2, "mean_absolute_difference_in_changes_between_members_as_percent_of_their_mean_size": 10.3}, "r²SCAN+rVV10 against RPA+rSE": {"on_each_member's_sign": {"agree": 2, "disagree": 0}, "on_each_pair's_order": {"agree": 1, "disagree": 0}, "mean_difference": -0.015, "mean_absolute_difference_as_percent_of_the_mean_size": 1.8, "mean_absolute_difference_in_changes_between_members_as_percent_of_their_mean_size": 12.8}, "rev-vdW-DF2 against RPA+rSE": {"on_each_member's_sign": {"agree": 2, "disagree": 0}, "on_each_pair's_order": {"agree": 1, "disagree": 0}, "mean_difference": 0.16, "mean_absolute_difference_as_percent_of_the_mean_size": 11.6, "mean_absolute_difference_in_changes_between_members_as_percent_of_their_mean_size": 0.0}, "RPBE-D3 against RPA+rSE": {"on_each_member's_sign": {"agree": 2, "disagree": 0}, "on_each_pair's_order": {"agree": 1, "disagree": 0}, "mean_difference": 0.255, "mean_absolute_difference_as_percent_of_the_mean_size": 18.4, "mean_absolute_difference_in_changes_between_members_as_percent_of_their_mean_size": 33.3}, "HSE06-D3 against RPA+rSE": {"on_each_member's_sign": {"agree": 2, "disagree": 0}, "on_each_pair's_order": {"agree": 1, "disagree": 0}, "mean_difference": -0.03, "mean_absolute_difference_as_percent_of_the_mean_size": 2.2, "mean_absolute_difference_in_changes_between_members_as_percent_of_their_mean_size": 15.4}, "ωB97M-V against RPA+rSE": {"on_each_member's_sign": {"agree": 2, "disagree": 0}, "on_each_pair's_order": {"agree": 1, "disagree": 0}, "mean_difference": 0.005, "mean_absolute_difference_as_percent_of_the_mean_size": 2.5, "mean_absolute_difference_in_changes_between_members_as_percent_of_their_mean_size": 17.9}}}]}